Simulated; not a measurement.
{"material": "P4₂/nmc ZrO₂(101) on R-3m Bi₂Te₂S(0001)", "family": "junctions of semiconductors and insulators", "design": {"substrate": "Bi2Te2S", "film": "ZrO2 P4_2/nmc", "fit": 1}, "method": "One abrupt interface between two stoichiometric slabs in vacuum, at 0 K, with the film strained to the substrate. Indices are on the axes of each space group's standard setting. Each crystal was relaxed beforehand in r²SCAN+rVV10 in VASP. The learned potential PET-MAD ranked its faces and endings, and with D3 chose the arrangement, and but for magnetic metals and some other magnets set the film's thinning and inner displacements and each slab's far face, which DFT holds as they are. r²SCAN+rVV10 in our DFT code (PAW, 480 eV, dipole correction) relaxed up to 6 Å on each side of the interface, and the same atoms of each slab alone, for up to three pairs of endings. The values are those of the pair with the highest work of separation less the cost of its two cuts, which is the potential's less what the bare slabs gain in DFT. Band edges are those of the unstrained bulk crystals in HSE06, plus any spin–orbit shift, lined up by the atoms' potentials in each slab's middle, and followed to the interface along any field there. The spin–orbit shifts of Bi₂Te₂S are HSE06's own, on that build. They're how far the whole zone's edges move, against the mean potential, when the coupling is turned on. The spin–orbit shifts of ZrO₂ are from r²SCAN in VASP.", "check_against_measurements": {"summary": "The valence offsets were compared with published measurements on 103 pairs, whatever face was measured, and the conduction offsets on 40, many of them derived from measured gaps. They were 0.91 and 0.93 eV off (root mean square). Half of the valence offsets were within 0.38 eV, but 19 missed by over 1 eV, and the worst by 3.9 eV. Sorted afterwards, those with a face that is said to be made neutral by a partly filled plane, or with a warning of a field, did no better than predicting no change, and those with a gap of over 6 eV were about 1.2 eV off. The work and the dipole are unchecked. About a fifth of the library was added after this comparison: most of its magnets, ordered alloys and semimetals, every crystal of over 24 atoms, and those with Pr, Nd or a noble gas.", "properties": {"valence offset": {"bar": "missed, with a mean error in a change of 0.92 eV, against a bar of 0.35 and 1.76 for predicting no change", "least_change_taken_as_resolved": "0.95 eV"}, "conduction offset": {"bar": "missed, with a mean error in a change of 0.70 eV, against a bar of 0.35 and 1.42 for predicting no change", "least_change_taken_as_resolved": "0.95 eV"}}}, "known_limit": "Our DFT code often warns that a k-mesh, which is shifted off Γ, lacks the crystal's symmetry. For 107 bulk crystals with that warning, the HSE06 gaps were within 0.1 eV of VASP's. Its effect on the slabs is untested.", "warnings": ["Nothing tests how far the two crystals would react in time, or whether this interface could be grown. Other faces, endings or oxygen contents can give very different values."], "caution": "Some of these results are doubtful; see the notes after them.", "substrate": {"formula": "Bi2Te2S", "space_group": "R-3m", "lattice_lengths_A": [4.259, 4.259, 30.581], "face": "(0001)", "cells_in_the_ending": 1, "outer_planes_before_relaxing": "Te, Bi at 1.8 Å", "on_the_relaxed_bare_face": "each element's outermost atom lies at a depth of 0.0 Å for Te, 1.8 Å for Bi and 3.5 Å for S", "hse06_gap_eV": 0.14, "r2scan_rvv10_gap_without_spin_orbit_coupling_eV": 0.61, "spin_orbit_coupling_included": true, "bare_ionisation_energy_eV": 5.33, "bare_electron_affinity_eV": 5.2}, "film": {"formula": "ZrO2", "space_group": "P4_2/nmc", "lattice_lengths_A": [3.596, 3.596, 5.201], "face": "(101)", "cells_in_the_ending": 1, "outer_planes_before_relaxing": "O₂, Zr₂ at 0.9 Å, O₂ at 1.6 Å, O₂ at 3.1 Å", "on_the_relaxed_bare_face": "each element's outermost atom lies at a depth of 0.0 Å for O and 0.9 Å for Zr", "note": "The lattice lengths are the unstrained crystal's, and the bare levels the strained film's.", "hse06_gap_eV": 5.69, "r2scan_rvv10_gap_without_spin_orbit_coupling_eV": 4.58, "spin_orbit_coupling_included": true, "bare_ionisation_energy_eV": 8.19, "bare_electron_affinity_eV": 2.5}, "fit": "2 cells of ZrO₂(101) on 3 of Bi₂Te₂S(0001), with [1-1-1] along [10-10], in 47.1 Å² and 129 atoms; the film is strained by +2.6% and +1.0% in the plane and −1.6% along its normal", "values": {"valence_offset_eV": -2.63, "conduction_offset_eV": 2.92, "work_of_separation_J_per_m2": 0.35, "shortest_distance_across_A": 3.02, "interface_dipole_eV": 0.22, "alignment": "straddling (type I), with the lower conduction edge in Bi₂Te₂S and the higher valence edge in Bi₂Te₂S"}, "standard_errors": {}, "definitions": {"valence_offset_eV": "The film's valence edge less the substrate's.", "conduction_offset_eV": "The film's conduction edge less the substrate's.", "work_of_separation_J_per_m2": "The energy to part the interface into two relaxed slabs, with the film still strained.", "shortest_distance_across_A": "The shortest distance between an atom of the substrate and one of the film.", "interface_dipole_eV": "How far joining raises the film's levels against the substrate's, from where a common vacuum level puts them."}, "search": ["the learned potential PET-MAD, with D3's dispersion, relaxed 32 placings, and has a work of separation of 0.37 J/m² for this one", "Bi₂Te₂S ends, before relaxing and in one cell of its face, in Te, Bi at 1.8 Å", "ZrO₂ ends, before relaxing and in one cell of its face, in O₂, Zr₂ at 0.9 Å, O₂ at 1.6 Å, O₂ at 3.1 Å"], "other_endings": [], "bonding": "shortest distance across 3.02 Å (O–Te, the film's atom first); contacts within 1.17 times their covalent radii and 0.7 Å of both atoms' shortest: Zr–Te 2.1 per nm² at 3.52 Å", "structure": {"cell_A": [[0.0, 7.377, 0.0], [-6.389, -3.689, 0.0], [0.0, 0.0, 64.0]], "symbols": "Te Bi S Bi Te Te Bi S Bi Te Te Bi S Bi Te Te Bi S Bi Te Te Bi S Bi Te Te Bi S Bi Te Te Bi S Bi Te Te Bi S Bi Te Te Bi S Bi Te O O Zr Zr O O O O Zr Zr O O O O Zr Zr O O O O Zr Zr O O O O Zr Zr O O O O Zr Zr O O O O Zr Zr O O O O Zr Zr O O O O Zr Zr O O O O Zr Zr O O O O Zr Zr O O O O Zr Zr O O O O Zr Zr O O O O Zr Zr O O", "substrate_atoms": 45, "positions_from_the_learned_potential_A": [[-2.12, 3.69, 7.46], [-2.12, 1.24, 9.23], [-4.25, 2.46, 10.97], [-2.13, 3.69, 12.7], [-2.13, 1.23, 14.47], [-4.26, 2.46, 17.65], [-4.26, 0.0, 19.43], [-2.13, 1.23, 21.16], [-4.26, 2.46, 22.89], [-4.26, 0.0, 24.67], [-2.13, 1.23, 27.85], [-4.26, 2.46, 29.62], [-4.36, 0.02, 31.34], [-2.11, 1.2, 33.08], [-4.19, 2.46, 34.78], [-4.25, 0.0, 7.46], [-4.25, -2.45, 9.23], [-6.38, -1.23, 10.97], [-4.26, -0.0, 12.7], [-4.26, -2.46, 14.47], [-0.0, 2.46, 17.65], [-6.39, -3.69, 19.43], [-4.26, -2.46, 21.16], [-0.0, 2.46, 22.89], [-6.39, -3.69, 24.67], [-4.26, -2.46, 27.85], [-6.39, -1.23, 29.62], [-6.35, 3.61, 31.36], [-4.27, 4.91, 33.08], [-0.04, 2.36, 34.86], [-6.38, 3.69, 7.46], [-6.38, 1.24, 9.23], [-2.12, -1.23, 10.97], [-0.0, -0.0, 12.7], [-6.39, 1.23, 14.47], [-2.13, -1.23, 17.65], [-2.13, 3.69, 19.43], [-0.0, 4.92, 21.16], [-2.13, -1.23, 22.89], [-2.13, 3.69, 24.67], [-0.0, 4.92, 27.85], [-2.13, -1.23, 29.62], [-2.09, 3.74, 31.34], [-0.02, 4.89, 33.11], [-2.17, -1.16, 34.87], [-1.02, 2.34, 56.54], [-0.93, 6.55, 56.22], [-6.02, 0.97, 55.54], [-3.04, -0.92, 55.69], [-1.7, 4.38, 55.01], [-2.27, 1.01, 54.72], [-3.06, -1.21, 53.65], [-6.27, 1.19, 53.31], [-1.93, 0.99, 52.7], [-1.88, 4.71, 52.78], [-0.78, 2.63, 52.17], [-1.15, 6.66, 51.85], [-1.91, 4.49, 50.72], [-2.15, 1.23, 50.41], [-0.97, 6.55, 49.8], [-0.97, 2.87, 49.86], [-2.99, -1.02, 49.27], [-0.03, 4.93, 48.95], [-0.88, 2.7, 47.81], [-1.12, -0.56, 47.5], [-6.32, 1.07, 46.89], [-3.13, -0.76, 46.95], [-1.95, 4.57, 46.36], [-5.39, -0.55, 46.04], [-3.04, -0.93, 44.89], [-0.09, 5.03, 44.59], [-2.1, 1.13, 43.98], [-2.1, 4.83, 44.04], [-0.92, 2.78, 43.45], [-1.16, -0.49, 43.13], [-2.02, 4.71, 41.99], [-5.48, -0.54, 41.7], [-1.22, 6.65, 41.07], [-1.12, 3.06, 41.11], [-3.21, -0.79, 40.55], [-0.09, 5.11, 40.33], [-0.6, 2.94, 39.11], [-1.33, -0.61, 38.8], [-0.08, 4.88, 38.23], [-3.44, -0.39, 38.27], [-1.98, 4.51, 37.46], [-5.1, 0.11, 37.16], [-4.22, 0.49, 56.54], [-4.12, 4.71, 56.22], [-2.83, 2.82, 55.54], [-6.23, -2.77, 55.69], [-4.9, 2.54, 55.01], [-5.46, -0.83, 54.72], [-6.26, -3.06, 53.65], [-3.07, 3.04, 53.31], [-5.12, -0.85, 52.7], [-5.07, 2.87, 52.78], [-3.97, 0.78, 52.17], [-4.35, 4.81, 51.85], [-5.11, 2.65, 50.72], [-5.35, -0.61, 50.41], [-4.16, 4.71, 49.8], [-4.17, 1.03, 49.86], [-6.18, -2.86, 49.27], [-3.22, 3.09, 48.95], [-4.07, 0.86, 47.81], [-4.32, -2.4, 47.5], [-3.13, 2.92, 46.89], [-6.33, -2.61, 46.95], [-5.15, 2.72, 46.36], [-2.19, 1.3, 46.04], [-6.24, -2.77, 44.89], [-3.28, 3.19, 44.59], [-5.29, -0.72, 43.98], [-5.29, 2.98, 44.04], [-4.12, 0.93, 43.45], [-4.35, -2.34, 43.13], [-5.04, 2.89, 41.98], [-2.28, 1.42, 41.65], [-4.32, 4.85, 41.05], [-4.36, 1.12, 41.23], [-6.34, -2.83, 40.46], [-3.1, 3.48, 40.1], [-4.16, 1.23, 39.22], [-4.49, -2.12, 38.71], [-3.28, 3.1, 38.12], [-0.18, 1.04, 38.35], [-5.38, 3.05, 37.68], [-2.18, 1.43, 37.53]], "relaxed_positions_A": [[-2.12, 3.69, 7.46], [-2.12, 1.24, 9.23], [-4.25, 2.46, 10.97], [-2.13, 3.69, 12.7], [-2.13, 1.23, 14.47], [-4.26, 2.46, 17.65], [-4.26, 0.0, 19.43], [-2.13, 1.23, 21.16], [-4.26, 2.46, 22.89], [-4.26, 0.0, 24.67], [-2.13, 1.23, 27.85], [-4.26, 2.46, 29.62], [-4.35, 0.01, 31.34], [-2.09, 1.21, 33.06], [-4.18, 2.45, 34.8], [-4.25, 0.0, 7.46], [-4.25, -2.45, 9.23], [-6.38, -1.23, 10.97], [-4.26, 0.0, 12.7], [-4.26, -2.46, 14.47], [0.0, 2.46, 17.65], [-6.39, -3.69, 19.43], [-4.26, -2.46, 21.16], [0.0, 2.46, 22.89], [-6.39, -3.69, 24.67], [-4.26, -2.46, 27.85], [-6.39, -1.23, 29.62], [-6.34, 3.62, 31.36], [-4.26, 4.91, 33.08], [-0.03, 2.38, 34.86], [-6.38, 3.69, 7.46], [-6.38, 1.24, 9.23], [-2.12, -1.23, 10.97], [0.0, 0.0, 12.7], [-6.39, 1.23, 14.47], [-2.13, -1.23, 17.65], [-2.13, 3.69, 19.43], [0.0, 4.92, 21.16], [-2.13, -1.23, 22.89], [-2.13, 3.69, 24.67], [0.0, 4.92, 27.85], [-2.13, -1.23, 29.62], [-2.09, 3.75, 31.35], [0.0, 4.9, 33.08], [-2.16, -1.16, 34.86], [-1.03, 2.34, 56.57], [-0.94, 6.55, 56.25], [-6.03, 0.97, 55.57], [-3.05, -0.92, 55.71], [-1.71, 4.38, 55.03], [-2.27, 1.01, 54.74], [-3.07, -1.21, 53.68], [-6.27, 1.19, 53.34], [-1.93, 0.99, 52.73], [-1.89, 4.71, 52.81], [-0.78, 2.63, 52.2], [-1.16, 6.66, 51.88], [-1.92, 4.49, 50.74], [-2.16, 1.23, 50.44], [-0.97, 6.55, 49.83], [-0.98, 2.87, 49.89], [-2.99, -1.02, 49.3], [-0.04, 4.93, 48.98], [-0.89, 2.7, 47.83], [-1.13, -0.56, 47.52], [-6.33, 1.07, 46.92], [-3.14, -0.76, 46.98], [-1.96, 4.57, 46.39], [-5.39, -0.55, 46.06], [-3.05, -0.93, 44.92], [-0.09, 5.03, 44.61], [-2.1, 1.13, 44.01], [-2.11, 4.83, 44.07], [-0.93, 2.78, 43.47], [-1.16, -0.49, 43.15], [-2.04, 4.71, 42.01], [-5.48, -0.52, 41.73], [-1.21, 6.65, 41.09], [-1.11, 3.06, 41.13], [-3.21, -0.79, 40.57], [-0.11, 5.1, 40.37], [-0.59, 2.95, 39.14], [-1.33, -0.6, 38.85], [-0.07, 4.88, 38.26], [-3.44, -0.4, 38.3], [-1.99, 4.54, 37.53], [-5.1, 0.08, 37.2], [-4.22, 0.49, 56.57], [-4.13, 4.71, 56.25], [-2.83, 2.82, 55.57], [-6.24, -2.77, 55.71], [-4.9, 2.54, 55.03], [-5.47, -0.83, 54.74], [-6.26, -3.06, 53.68], [-3.08, 3.04, 53.34], [-5.13, -0.85, 52.73], [-5.08, 2.87, 52.81], [-3.98, 0.78, 52.2], [-4.35, 4.81, 51.88], [-5.11, 2.65, 50.74], [-5.35, -0.61, 50.44], [-4.17, 4.71, 49.83], [-4.17, 1.03, 49.89], [-6.19, -2.86, 49.3], [-3.23, 3.09, 48.98], [-4.08, 0.86, 47.83], [-4.32, -2.4, 47.52], [-3.14, 2.92, 46.92], [-6.33, -2.61, 46.98], [-5.16, 2.72, 46.39], [-2.2, 1.3, 46.06], [-6.24, -2.77, 44.92], [-3.29, 3.19, 44.61], [-5.3, -0.72, 44.01], [-5.3, 2.98, 44.07], [-4.12, 0.93, 43.47], [-4.36, -2.34, 43.15], [-5.06, 2.89, 42.01], [-2.28, 1.42, 41.68], [-4.32, 4.85, 41.07], [-4.35, 1.14, 41.25], [-6.34, -2.81, 40.5], [-3.11, 3.43, 40.13], [-4.2, 1.22, 39.23], [-4.49, -2.14, 38.76], [-3.3, 3.12, 38.14], [-0.19, 1.04, 38.37], [-5.39, 3.05, 37.7], [-2.19, 1.44, 37.59]], "largest_force_eV_per_A": 0.052}, "notes_on_the_results": {"warnings": ["Spin–orbit coupling may close or invert Bi₂Te₂S's gap, so its edges may be out by a few tenths of an eV.", "The slab of ZrO₂ carries a field, by which its levels are put 0.13 eV lower at the interface than in its middle. The values are less sure for that.", "The comparison with measurements had no search of the whole zone, and took every spin–orbit shift from r²SCAN, so it doesn't test how the edges of Bi₂Te₂S are found here."]}, "run_times": ["structure search with the learned potential PET-MAD and D3 (129 atoms): 348 s on 16 vCPUs (AMD EPYC).", "r²SCAN+rVV10 potentials and edges of a bulk crystal in our DFT code, 2 runs (5 to 6 atoms): 4 to 14 s each on 16 vCPUs (AMD EPYC).", "HSE06 band edges of a bulk crystal in our DFT code, 2 runs (5 to 6 atoms): 6 to 16 s each on 16 vCPUs (AMD EPYC).", "r²SCAN+rVV10 relaxation of a slab in our DFT code, 3 runs (45 to 129 atoms): 69 to 696 s each on 16 vCPUs (AMD EPYC, Intel Xeon).", "r²SCAN+rVV10 single point of a slab in our DFT code, 3 runs (45 to 129 atoms): 33 to 168 s each on 16 vCPUs (AMD EPYC).", "HSE06 band edges of Bi₂Te₂S, at listed points and over the zone, in our DFT code (5 atoms): 21 s on 16 vCPUs (Intel Xeon).", "HSE06 band edges of Bi₂Te₂S over the zone, without and with spin–orbit coupling, each started from r²SCAN, in our DFT code (5 atoms): 418 s on 16 vCPUs (Intel Xeon).", "HSE06 band edges of ZrO₂, at listed points and over the zone, in our DFT code (6 atoms): 6 s on 16 vCPUs (Intel Xeon)."]}